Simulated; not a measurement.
{"formula": "AcGeBO5", "space_group": "P3_121", "property": "orbital make-up of the electronic states", "method": {"name": "r²SCAN, with Löwdin's projections of the states", "program": "our DFT code", "known_error": "In our tests on 61 crystals, our DFT code and VASP agreed within 0.05 eV on a centre and 1 point on a share nine times in ten, but another choice of orbitals often changes a share by 10 to 60% of itself, and typically moves a centre by 0.1 eV, or by 0.3 for an early metal's d and 0.7 for a metal's p."}, "notes": ["Our DFT code projects the states on free atoms' orbitals, made orthogonal by Löwdin's method, and our own script averages over energy, so counts and shares are approximate.", "A shell's centre is the mean energy of the middle 80% of its filled states, over all its element's atoms, and its marks are the means around their 10% and 90% points. Its count includes its share of the bonds, so a formally empty shell has one too.", "What a shell has below the lowest energy that is counted, as in the 2s bands of N, O and F, is left out, so its count can be short.", "Energies are from the valence-band top, and states are counted down to −12 eV, or −17 for Ge 4s. A shell may have gaps between its marks, so its centre is a mean and needn't be a level. Weight in a distant band can pull a mark far out, and the centre too.", "The shares of the highest filled and the lowest empty state are means over any states that are degenerate with them. Those within 0.3 eV can differ, since a flatter band nearby can outweigh that state.", "The d shell of Ac is wide enough to take in part of the neighbours' states, so its weight in the filled states can be too high.", "The f shell of Ac is empty in the free atom, so its count is mixed in from other states, and its weight in the filled states depends much on the projection.", "The values leave out spin–orbit coupling.", "The remaining notes are on the crystal's structure and ground state.", "The gap in r²SCAN is typically 20 to 30% too narrow, by our tests."], "caution": "Some of these results are doubtful; see the notes after them.", "structure": {"cell": {"a": 7.112, "c": 7.027}, "sites": [["Ac", "3a", 0.3948, 0, "1/3"], ["Ge", "3b", 0.4131, 0, "5/6"], ["B", "3a", 0.8919, 0, "1/3"], ["O", "3b", 0.973, 0, "5/6"], ["O", "6c", 0.1431, 0.6034, 0.3392], ["O", "6c", 0.1514, 0.3361, 0.0166]], "relaxed_in": "r²SCAN", "starting_structure": "a guess, made by putting other elements into another crystal's structure, and relaxing or resizing it with learned potentials"}, "values": {"filled_shells": {"Ac 6d": {"electrons_per_atom": 1.0, "centre_eV": -2.67, "lower_mark_eV": -5.3, "upper_mark_eV": -1.2}, "Ac 5f": {"electrons_per_atom": 0.4, "centre_eV": -2.19, "lower_mark_eV": -5.6, "upper_mark_eV": -0.8}, "Ge 4s": {"electrons_per_atom": 0.5, "centre_eV": -7.11, "lower_mark_eV": -9.1, "upper_mark_eV": -4.3}, "Ge 4p": {"electrons_per_atom": 1.0, "centre_eV": -4.08, "lower_mark_eV": -6.7, "upper_mark_eV": -2.1}, "B 2p": {"electrons_per_atom": 1.0, "centre_eV": -5.69, "lower_mark_eV": -7.6, "upper_mark_eV": -3.0}, "O 2p": {"electrons_per_atom": 4.9, "centre_eV": -2.62, "lower_mark_eV": -6.6, "upper_mark_eV": -0.9}}, "shares_within_0.3_eV_of_the_valence_band_top_percent": {"O 2p": 95, "Ac 6d": 1, "Ac 5f": 1, "the rest": 2}, "shares_within_0.3_eV_of_the_conduction_band_bottom_percent": {"Ge 4s": 18, "O 2p": 13, "Ac 6d": 1, "Ge 4p": 1, "Ac 5f": 1, "B 2p": 1, "the rest": 65}, "shares_of_the_highest_filled_state_percent": {"O 2p": 97, "Ac 5f": 1, "Ac 6d": 1, "the rest": 1}, "shares_of_the_lowest_empty_state_percent": {"Ge 4s": 17, "O 2p": 10, "Ac 6d": 1, "Ac 5f": 1, "B 2p": 1, "Ge 4p": 1, "the rest": 70}}, "ground_state": {"method": "r²SCAN", "program": "our DFT code", "energy_above_hull_meV_per_atom": 0, "magnetic_order": "none"}, "notes_on_the_results": {"notes": ["The rest of the states lies in shells that aren't named, such as most elements' outer s, or in no orbital, as between the atoms. At the conduction-band bottom it is so large that the named shells are a poor description. Most metals' empty p shells aren't projected on, so their neighbours' counts and shares take in part of that weight.", "The remaining notes are on the crystal's structure and ground state.", "The crystal's relaxation moved far from the starting structure.", "The crystal's relaxation began in space group P3_1 with 24 atoms in the primitive cell, and ended within 0.03 Å of the higher symmetry of space group P3_121."]}, "run_times": {"this_property": ["Our DFT code, r²SCAN single point with density of states (24 atoms, 4×4×4 k-mesh, 648-point k-mesh for the density of states): 2.0 min on 16 vCPUs (Intel Xeon)."]}}